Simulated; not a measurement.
{"material": "Pnma Ni₂Ge(001) on Pna2₁ MgGeN₂(010)", "family": "metals on semiconductors and insulators", "design": {"substrate": "MgGeN2", "film": "Ni2Ge", "fit": 1}, "method": "One abrupt interface between two stoichiometric slabs in vacuum, at 0 K, with the film strained to the substrate. Indices are on the axes of each space group's standard setting. Each crystal was relaxed beforehand in r²SCAN+rVV10 in VASP. The learned potential PET-MAD ranked its faces and endings, and with D3 chose the arrangement, and but for magnetic metals and some other magnets set the film's thinning and inner displacements and each slab's far face, which DFT holds as they are. r²SCAN+rVV10 in our DFT code (PAW, 480 eV, dipole correction) relaxed up to 6 Å on each side of the interface, and the same atoms of each slab alone, for up to three pairs of endings. The values are those of the pair with the highest work of separation less the cost of its two cuts, which is the potential's less what the bare slabs gain in DFT. Band edges are those of the unstrained bulk crystals in HSE06, plus any spin–orbit shift from r²SCAN in VASP, lined up by the atoms' potentials in each slab's middle, and followed to the interface along any field there.", "check_against_measurements": {"summary": "The barriers were compared with published measurements on 249 pairs, whatever face was measured and with a pair's two barriers related by its measured gap, and were 0.45 eV off for electrons and 0.53 for holes (root mean square), with the largest misses on wide gaps. Their differences between two substrates under one metal beat predicting none, though for electrons only narrowly without the gaps of over 5 eV, but those between two metals on one substrate didn't: they were 0.44 eV off against 0.38, though 70% of those measured at 0.2 eV or more had the right sign. The works were compared with those of 62 pairs, mostly from liquid drops on ceramics or glass and then raised by 28% (the median by which the solid metals' calculated surface energies exceed their liquids' measured surface tensions), and were 0.76 J/m² too high on average, most of all on nitrides, SiC and diamond, and their differences were worse than predicting none (1.04 against 0.54 J/m²). The dipole is unchecked. Where two metals' barriers were calculated to differ by 0.65 eV or more, the measured difference was typically a third of that, so a ranking of metals is the calculation's, and may not hold in real contacts. The 25 electron barriers that were calculated at 0.6 eV or less, with 1.5 eV or more for holes, were 0.5 eV too low on average. About a fifth of the library was added after this comparison: most of its magnets, ordered alloys and semimetals, every crystal of over 24 atoms, and those with Pr, Nd or a noble gas. Eleven electron barriers with those metals, seven of them Cr's, were then 0.77 eV off, or 0.43 without Cr on BN, which was 2.2 eV too low. Three more were stopped unfinished.", "properties": {"electron barrier": {"bar": "missed, with an error in a change of substrate of 0.63 eV, against a bar of 0.40 and 1.31 for predicting no change", "least_change_taken_as_resolved": "0.65 eV"}, "hole barrier": {"bar": "missed, with an error in a change of substrate of 0.80 eV, against a bar of 0.40 and 1.71 for predicting no change", "least_change_taken_as_resolved": "0.8 eV"}}, "failed": {"a barrier's change between two metals on one substrate": "an error of 0.44 eV, against a bar of 0.40 and 0.38 for predicting no change", "work of separation": "an error in a change of 1.04 J/m², against a bar of 0.45 and 0.54 for predicting no change"}}, "known_limit": "Against measurements of liquid metals on crystals with a gap, this method's works of separation did worse than predicting no change. They are those of ideal, clean faces, and can be many times the measured ones, above all on diamond, SiC and nitrides.", "warnings": ["Nothing tests how far the two crystals would react in time, or whether this interface could be grown. Other faces, endings or oxygen contents can give very different values."], "substrate": {"formula": "MgGeN2", "space_group": "Pna2_1", "lattice_lengths_A": [5.491, 6.593, 5.162], "face": "(010)", "cells_in_the_ending": 1, "outer_planes_before_relaxing": "MgGeN₂, MgGeN₂ at 1.8 Å", "on_the_relaxed_bare_face": "each element's outermost atom lies at a depth of 0.0 Å for N, 0.2 Å for Mg and 0.4 Å for Ge", "hse06_gap_eV": 4.17, "r2scan_rvv10_gap_without_spin_orbit_coupling_eV": 3.33, "spin_orbit_coupling_included": true, "bare_ionisation_energy_eV": 6.53, "bare_electron_affinity_eV": 2.37}, "film": {"formula": "Ni2Ge", "space_group": "Pnma", "lattice_lengths_A": [5.055, 3.787, 7.165], "face": "(001)", "cells_in_the_ending": 1, "outer_planes_before_relaxing": "Ni, Ni at 0.6 Å, Ge at 1.3 Å, Ni at 1.7 Å", "on_the_relaxed_bare_face": "each element's outermost atom lies at a depth of 0.0 Å for Ni and 0.6 Å for Ge", "note": "The lattice lengths are the unstrained crystal's, and the bare levels the strained film's.", "bare_work_function_eV": 4.71}, "fit": "3 cells of Ni₂Ge(001) on 2 of MgGeN₂(010), with [100] along [001], in 56.7 Å² and 168 atoms; the film is strained by +2.1% and −3.3% in the plane and +1.1% along its normal", "values": {"electron_barrier_eV": 1.87, "hole_barrier_eV": 2.3, "work_of_separation_J_per_m2": 2.15, "shortest_distance_across_A": 1.83, "interface_dipole_eV": 0.47}, "standard_errors": {}, "definitions": {"electron_barrier_eV": "The substrate's conduction edge less the Fermi level.", "hole_barrier_eV": "The Fermi level less the substrate's valence edge.", "work_of_separation_J_per_m2": "The energy to part the interface into two relaxed slabs, with the film still strained.", "shortest_distance_across_A": "The shortest distance between an atom of the substrate and one of the film.", "interface_dipole_eV": "How far joining raises the film's levels against the substrate's, from where a common vacuum level puts them."}, "search": ["the learned potential PET-MAD, with D3's dispersion, relaxed 96 placings of 6 pairs of endings, and has a work of separation of 2.22 J/m² for this one", "MgGeN₂ ends, before relaxing and in one cell of its face, in MgGeN₂, MgGeN₂ at 1.8 Å", "Ni₂Ge ends, before relaxing and in one cell of its face, in Ni, Ni at 0.6 Å, Ge at 1.3 Å, Ni at 1.7 Å"], "other_endings": ["in the same DFT with MgGeN₂ ending in another arrangement of the same planes, which ranks 0.10 J/m² behind: electron barrier 1.98 eV, hole barrier 2.18 eV, dipole +0.40 eV and work of separation 2.16 J/m², with a bare ionisation energy of 6.50 eV for MgGeN₂ and Ni–N nearest across (its joined cell's furthest atom, of Ge, moved 0.42 Å)", "in the same DFT with Ni₂Ge ending in Ni, Ge at 0.4 Å, Ni at 1.1 Å, Ni at 1.7 Å, which ranks 0.25 J/m² behind: electron barrier 1.59 eV, hole barrier 2.58 eV, dipole +0.63 eV and work of separation 1.80 J/m², with a bare work function of 4.58 eV for Ni₂Ge and Ni–N nearest across (its joined cell's furthest atom, of Ni, moved 0.87 Å)"], "bonding": "shortest distance across 1.83 Å (Ni–N, the film's atom first); contacts within 1.17 times their covalent radii and 0.7 Å of both atoms' shortest: Ni–N 8.8 per nm² at 1.83–2.12 Å, Ni–Ge 5.3 per nm² at 2.19–2.71 Å, Ni–Mg 3.5 per nm² at 2.60–2.70 Å, Ge–Mg 3.5 per nm² at 2.85–3.03 Å", "structure": {"cell_A": [[5.162, 0.0, 0.0], [0.0, 10.981, 0.0], [0.0, 0.0, 48.0]], "symbols": "N Ge Mg N N Mg Ge N N Ge Mg N N Mg Ge N N Ge Mg N N Mg Ge N N Ge Mg N N Mg Ge N N Ge Mg N N Mg Ge N N Ge Mg N N Mg Ge N N Ge Mg N N Mg Ge N N Ge Mg N N Mg Ge N N Ge Mg N N Mg Ge N N Ge Mg N N Mg Ge N N Ge Mg N N Mg Ge N N Ge Mg N N Mg Ge N Ge Ni Ni Ge Ni Ni Ge Ni Ni Ge Ni Ni Ge Ni Ni Ge Ni Ni Ge Ni Ni Ge Ni Ni Ge Ni Ni Ge Ni Ni Ge Ni Ni Ge Ni Ni Ge Ni Ni Ge Ni Ni Ge Ni Ni Ge Ni Ni Ge Ni Ni Ge Ni Ni Ge Ni Ni Ge Ni Ni Ge Ni Ni Ge Ni Ni Ge Ni Ni Ge Ni Ni", "substrate_atoms": 96, "positions_from_the_learned_potential_A": [[3.08, 2.25, 7.26], [2.46, 0.68, 7.7], [5.08, 2.25, 7.42], [0.71, 0.36, 7.54], [3.29, 5.14, 8.94], [2.57, 3.25, 8.99], [5.14, 5.09, 9.04], [0.48, 3.3, 9.15], [0.49, 0.56, 10.57], [5.11, 2.35, 10.68], [2.59, 0.47, 10.74], [3.26, 2.43, 10.8], [0.68, 3.08, 12.22], [5.16, 5.02, 12.32], [2.54, 3.15, 12.34], [3.07, 4.94, 12.46], [3.07, 2.2, 13.86], [2.54, 0.4, 13.98], [5.16, 2.28, 14.0], [0.68, 0.33, 14.1], [3.26, 5.16, 15.52], [2.58, 3.21, 15.62], [5.12, 5.09, 15.64], [0.49, 3.3, 15.75], [0.49, 0.55, 17.16], [5.12, 2.34, 17.28], [2.58, 0.47, 17.29], [3.26, 2.42, 17.4], [0.68, 3.08, 18.81], [5.16, 5.02, 18.92], [2.54, 3.15, 18.94], [3.07, 4.94, 19.05], [3.07, 2.2, 20.46], [2.54, 0.4, 20.57], [5.16, 2.28, 20.59], [0.69, 0.32, 20.69], [3.27, 5.19, 22.12], [2.58, 3.24, 22.19], [5.12, 5.11, 22.25], [0.49, 3.33, 22.35], [0.51, 0.56, 23.68], [5.11, 2.31, 23.81], [2.58, 0.47, 23.84], [3.27, 2.38, 23.91], [0.69, 2.98, 25.38], [0.02, 4.93, 25.47], [2.56, 3.02, 25.51], [3.07, 4.79, 25.55], [3.08, 7.74, 7.26], [2.46, 6.17, 7.7], [5.08, 7.74, 7.42], [0.71, 5.85, 7.54], [3.29, 10.63, 8.94], [2.57, 8.74, 8.99], [5.14, 10.58, 9.04], [0.48, 8.79, 9.15], [0.49, 6.05, 10.57], [5.11, 7.84, 10.68], [2.59, 5.96, 10.74], [3.26, 7.92, 10.8], [0.68, 8.57, 12.22], [5.16, 10.51, 12.32], [2.54, 8.64, 12.34], [3.07, 10.43, 12.46], [3.07, 7.69, 13.86], [2.54, 5.9, 13.98], [5.16, 7.77, 14.0], [0.68, 5.82, 14.1], [3.26, 10.65, 15.52], [2.58, 8.7, 15.62], [5.12, 10.58, 15.64], [0.49, 8.79, 15.75], [0.49, 6.04, 17.16], [5.12, 7.83, 17.28], [2.58, 5.96, 17.29], [3.26, 7.91, 17.4], [0.68, 8.57, 18.81], [5.16, 10.51, 18.92], [2.54, 8.64, 18.94], [3.07, 10.43, 19.05], [3.07, 7.69, 20.46], [2.54, 5.9, 20.57], [5.16, 7.77, 20.59], [0.69, 5.83, 20.71], [3.27, 10.62, 22.09], [2.57, 8.68, 22.2], [5.12, 10.56, 22.21], [0.48, 8.77, 22.36], [0.48, 6.07, 23.79], [5.12, 7.85, 23.91], [2.57, 5.94, 23.93], [3.26, 7.9, 24.02], [0.69, 8.75, 25.36], [0.05, 10.7, 25.49], [2.5, 8.78, 25.41], [3.13, 10.58, 25.64], [2.23, 3.75, 40.74], [4.88, 3.75, 40.31], [1.34, 1.92, 39.52], [4.1, 1.91, 39.2], [2.84, 3.75, 38.35], [0.28, 3.75, 37.83], [1.63, 1.92, 37.16], [3.99, 1.91, 36.8], [2.32, 3.75, 35.85], [4.64, 3.74, 35.5], [0.84, 1.92, 34.83], [3.42, 1.92, 34.2], [2.06, 3.74, 33.53], [4.9, 3.75, 33.16], [1.38, 1.92, 32.26], [4.2, 1.92, 31.84], [2.84, 3.74, 31.17], [0.23, 3.77, 30.61], [1.55, 1.97, 29.92], [3.88, 1.91, 29.44], [2.2, 3.66, 28.51], [4.6, 3.75, 28.23], [0.64, 2.03, 27.14], [3.13, 1.14, 26.86], [2.23, 7.41, 40.74], [4.88, 7.41, 40.31], [1.34, 5.58, 39.52], [4.1, 5.58, 39.2], [2.84, 7.41, 38.35], [0.28, 7.41, 37.83], [1.63, 5.58, 37.16], [3.99, 5.57, 36.8], [2.32, 7.41, 35.85], [4.64, 7.4, 35.5], [0.84, 5.58, 34.83], [3.42, 5.58, 34.2], [2.06, 7.4, 33.53], [4.9, 7.42, 33.16], [1.4, 5.57, 32.27], [4.22, 5.58, 31.89], [2.87, 7.42, 31.21], [0.31, 7.38, 30.64], [1.71, 5.56, 29.95], [3.97, 5.65, 29.57], [2.28, 7.41, 28.61], [4.45, 7.42, 27.93], [0.73, 5.64, 27.89], [3.19, 5.5, 27.23], [2.23, 0.09, 40.74], [4.88, 0.09, 40.31], [1.34, 9.24, 39.52], [4.1, 9.24, 39.2], [2.84, 0.09, 38.35], [0.28, 0.09, 37.83], [1.63, 9.24, 37.16], [3.99, 9.23, 36.8], [2.32, 0.09, 35.85], [4.64, 0.08, 35.5], [0.84, 9.24, 34.83], [3.42, 9.24, 34.2], [2.06, 0.08, 33.53], [4.9, 0.09, 33.16], [1.4, 9.24, 32.23], [4.22, 9.25, 31.89], [2.83, 0.09, 31.15], [0.25, 0.1, 30.66], [1.6, 9.22, 29.84], [3.99, 9.18, 29.57], [1.99, 0.15, 28.66], [4.83, 0.12, 28.28], [0.8, 9.07, 27.5], [3.32, 9.54, 27.32]], "relaxed_positions_A": [[3.08, 2.25, 7.26], [2.46, 0.68, 7.7], [5.08, 2.25, 7.42], [0.71, 0.36, 7.54], [3.29, 5.14, 8.94], [2.57, 3.25, 8.99], [5.14, 5.09, 9.04], [0.48, 3.3, 9.15], [0.49, 0.56, 10.57], [5.11, 2.35, 10.68], [2.59, 0.47, 10.74], [3.26, 2.43, 10.8], [0.68, 3.08, 12.22], [5.16, 5.02, 12.32], [2.54, 3.15, 12.34], [3.07, 4.94, 12.46], [3.07, 2.2, 13.86], [2.54, 0.4, 13.98], [5.16, 2.28, 14.0], [0.68, 0.33, 14.1], [3.26, 5.16, 15.52], [2.58, 3.21, 15.62], [5.12, 5.09, 15.64], [0.49, 3.3, 15.75], [0.49, 0.55, 17.16], [5.12, 2.34, 17.28], [2.58, 0.47, 17.29], [3.26, 2.42, 17.4], [0.68, 3.08, 18.81], [5.16, 5.02, 18.92], [2.54, 3.15, 18.94], [3.07, 4.94, 19.05], [3.07, 2.2, 20.46], [2.54, 0.4, 20.57], [5.16, 2.28, 20.59], [0.68, 0.32, 20.69], [3.27, 5.2, 22.12], [2.58, 3.25, 22.19], [5.12, 5.12, 22.25], [0.51, 3.34, 22.35], [0.53, 0.55, 23.67], [5.12, 2.31, 23.81], [2.59, 0.48, 23.83], [3.29, 2.38, 23.88], [0.71, 2.93, 25.39], [0.06, 4.91, 25.5], [2.6, 2.99, 25.52], [3.11, 4.76, 25.55], [3.08, 7.74, 7.26], [2.46, 6.17, 7.7], [5.08, 7.74, 7.42], [0.71, 5.85, 7.54], [3.29, 10.63, 8.94], [2.57, 8.74, 8.99], [5.14, 10.58, 9.04], [0.48, 8.79, 9.15], [0.49, 6.05, 10.57], [5.11, 7.84, 10.68], [2.59, 5.96, 10.74], [3.26, 7.92, 10.8], [0.68, 8.57, 12.22], [5.16, 10.51, 12.32], [2.54, 8.64, 12.34], [3.07, 10.43, 12.46], [3.07, 7.69, 13.86], [2.54, 5.9, 13.98], [5.16, 7.77, 14.0], [0.68, 5.82, 14.1], [3.26, 10.65, 15.52], [2.58, 8.7, 15.62], [5.12, 10.58, 15.64], [0.49, 8.79, 15.75], [0.49, 6.04, 17.16], [5.12, 7.83, 17.28], [2.58, 5.96, 17.29], [3.26, 7.91, 17.4], [0.68, 8.57, 18.81], [5.16, 10.51, 18.92], [2.54, 8.64, 18.94], [3.07, 10.43, 19.05], [3.07, 7.69, 20.46], [2.54, 5.9, 20.57], [5.16, 7.77, 20.59], [0.69, 5.82, 20.71], [3.27, 10.61, 22.08], [2.58, 8.67, 22.21], [5.13, 10.55, 22.21], [0.49, 8.76, 22.37], [0.5, 6.06, 23.81], [5.13, 7.85, 23.93], [2.59, 5.93, 23.96], [3.27, 7.89, 24.03], [0.7, 8.78, 25.37], [0.06, 10.74, 25.49], [2.52, 8.82, 25.4], [3.14, 10.62, 25.64], [2.13, 3.75, 40.77], [4.78, 3.75, 40.34], [1.24, 1.92, 39.55], [4.0, 1.92, 39.23], [2.74, 3.75, 38.39], [0.18, 3.75, 37.86], [1.53, 1.92, 37.19], [3.88, 1.92, 36.83], [2.22, 3.75, 35.89], [4.54, 3.75, 35.53], [0.74, 1.93, 34.86], [3.32, 1.93, 34.23], [1.96, 3.75, 33.56], [4.79, 3.76, 33.19], [1.32, 1.92, 32.28], [4.15, 1.92, 31.85], [2.78, 3.74, 31.26], [0.19, 3.75, 30.62], [1.55, 1.98, 29.94], [3.87, 1.91, 29.44], [2.18, 3.67, 28.53], [4.59, 3.76, 28.23], [0.66, 2.02, 27.15], [3.12, 1.15, 26.9], [2.13, 7.41, 40.77], [4.78, 7.41, 40.34], [1.24, 5.58, 39.55], [4.0, 5.58, 39.23], [2.74, 7.41, 38.39], [0.18, 7.41, 37.86], [1.53, 5.58, 37.19], [3.88, 5.58, 36.83], [2.22, 7.41, 35.89], [4.54, 7.41, 35.53], [0.74, 5.59, 34.86], [3.32, 5.59, 34.23], [1.96, 7.41, 33.56], [4.79, 7.42, 33.19], [1.32, 5.58, 32.3], [4.17, 5.58, 31.91], [2.81, 7.42, 31.27], [0.25, 7.38, 30.63], [1.66, 5.55, 29.98], [3.93, 5.62, 29.59], [2.25, 7.4, 28.65], [4.44, 7.41, 28.0], [0.74, 5.64, 27.9], [3.14, 5.53, 27.22], [2.13, 0.09, 40.77], [4.78, 0.09, 40.34], [1.24, 9.24, 39.55], [4.0, 9.24, 39.23], [2.74, 0.09, 38.39], [0.18, 0.09, 37.86], [1.53, 9.24, 37.19], [3.88, 9.24, 36.83], [2.22, 0.09, 35.89], [4.54, 0.09, 35.53], [0.74, 9.25, 34.86], [3.32, 9.25, 34.23], [1.96, 0.09, 33.56], [4.79, 0.1, 33.19], [1.33, 9.24, 32.26], [4.17, 9.25, 31.9], [2.79, 0.09, 31.24], [0.21, 0.11, 30.65], [1.55, 9.21, 29.88], [3.95, 9.2, 29.59], [1.99, 0.14, 28.71], [4.81, 0.1, 28.29], [0.79, 9.06, 27.48], [3.29, 9.52, 27.33]], "largest_force_eV_per_A": 0.029}, "run_times": ["structure search with the learned potential PET-MAD and D3 (168 atoms): 664 s on 16 vCPUs (AMD EPYC).", "r²SCAN+rVV10 potentials and edges of a bulk crystal in our DFT code (16 atoms): 9 s on 16 vCPUs (AMD EPYC).", "HSE06 band edges of a bulk crystal in our DFT code (16 atoms): 14 s on 16 vCPUs (AMD EPYC).", "r²SCAN+rVV10 relaxation of a slab in our DFT code, 7 runs (72 to 168 atoms): 79 to 969 s each on 16 vCPUs (Intel Xeon).", "r²SCAN+rVV10 single point of a slab in our DFT code, 3 runs (168 atoms): 224 to 295 s each on 60 vCPUs (AMD EPYC).", "r²SCAN+rVV10 single point of a slab in our DFT code, 4 runs (72 to 96 atoms): 134 to 264 s each on 16 vCPUs (Intel Xeon)."]}